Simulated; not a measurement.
{"formula": "Ag6GeO4(SeO4)", "space_group": "I4_1/amd", "property": "band gap", "method": {"name": "HSE06, without phonons or spin–orbit coupling, but for the values that name the coupling", "program": "dft", "known_error": "In our tests on 80 compounds of Cu or Ag, HSE06 missed the measured gap by 0.35 eV on average, and was usually too narrow."}, "notes": ["The change that spin–orbit coupling makes to the gap is from HSE06 made self-consistent with it.", "The remaining notes are on the crystal's structure and ground state.", "r²SCAN puts Cu's and Ag's filled d levels too high, so such a compound's gap is typically 0.8 to 1.5 eV too narrow, and can close."], "values": {"band_gap_eV": 0.72, "gap_type": "direct", "valence_top_at": "Γ", "conduction_bottom_at": "Γ", "least_direct_gap_eV": 0.72, "band_gap_with_spin_orbit_eV": 0.72, "least_direct_gap_with_spin_orbit_eV": 0.72}, "structure": {"origin_choice": 2, "cell": {"a": 7.08, "c": 18.338}, "sites": [["Ag", "8e", 0, 0.25, 0.1104], ["Ag", "16f", 0.2047, 0, 0], ["Ge", "4a", 0, 0.75, 0.125], ["Se", "4b", 0, 0.25, 0.375], ["O", "16h", 0, 0.0455, 0.8201], ["O", "16h", 0, 0.0582, 0.4262]], "relaxed_in": "r²SCAN", "starting_structure": "a guess, made by putting other elements into another crystal's structure, and relaxing or resizing it with learned potentials"}, "ground_state": {"method": "r²SCAN", "program": "dft", "energy_above_hull_meV_per_atom": 0, "band_gap_eV": 0.0, "magnetic_order": "none"}, "notes_on_the_results": {"notes": ["The structure was relaxed as a metal's, since r²SCAN leaves it no gap."]}, "run_times": {"this_property": ["HSE06 single point with band energies, 4 runs (32 atoms): from 48 s (3×3×3 k-mesh, bands at 3 k-points) to 56 s (32 k-points, bands at 5 k-points) on 32 vCPUs (AMD EPYC), summing to 3.4 min.", "HSE06 single point with band energies, 2 runs (32 atoms, 9 k-points): 29 s (bands at 3 k-points) and 49 s (bands at 7 k-points) on 16 vCPUs (AMD EPYC).", "HSE06 single point, 3 runs (32 atoms): from 39 s (9 k-points) to 2.7 min (32 k-points) on 16 vCPUs (AMD EPYC), summing to 5.4 min.", "r²SCAN+SOC single point with band energies (32 atoms, 75 k-points, with a search for the band edges over many further k-points): 41 s on 16 vCPUs (AMD EPYC).", "HSE06+SOC single point with band energies, 2 runs (32 atoms, 3×3×3 k-mesh): 15 min (bands at 3 k-points) and 20 min (bands at 2 k-points) on 8 vCPUs (AMD EPYC).", "Together these used 8.4 vCPU-hours."]}}